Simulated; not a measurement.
{"reaction": "TaCl5 + H → TaCl4 + HCl", "what": "Abstraction in the gas: H takes Cl from Ta.", "about": "One reaction of two uncharged molecules in the gas. The first is a precursor for atomic layer or chemical vapour deposition, a fragment of one or the product of its earlier exchanges, and the other a co-reactant, etchant, by-product or radical that it may meet. Such reactions run where doses overlap, and are only analogues of those on a surface. The reaction was listed by rule, so the same pair may react faster in another way, and its molecules may never have been made. Each is taken as a monomer, though some, such as BH3 and many of Al's, dimerise. Formulas show which atoms are joined, and no multiple bonds.", "method": {"program": "PySCF 2.15.1, in Gaussian basis sets with density fitting. Elements beyond Kr have scalar-relativistic core potentials, and lighter ones no relativity.", "search": "The learned potential OrbMol-v2 searched each molecule's shapes, conformers and spins. It sought the path from random guesses with the bonds half made, and by drawing the free molecules together, and followed each saddle down on both sides. Isomers of one complex are taken to interconvert freely.", "structures": "The lowest few forms of each molecule and the lowest path's saddles were relaxed in ωB97X-D3(BJ), in def2-TZVP with def2-SVP on C and H. So were that path's intermediates, and the reactants' complex and the deepest one where the potential binds them by over 34 kJ/mol, in one whole spin. That functional also gave the harmonic vibrations (by finite differences), the dipoles, the Mayer bond orders and the Hirshfeld charges, whose free atoms are spherical, spin-restricted Hartree–Fock ones.", "energies": "Single points on those structures in def2-TZVPD, with no counterpoise correction. ωB97M-V is the main method, and each molecule has the spin that is lowest in it. Open shells are unrestricted, and so is a singlet saddle, pair's complex or molecule with a partly filled d shell, where ωB97X-D3(BJ) finds that lower. Those states were tested for stability only in that functional, from which the others start. The d⁰ molecules of Cr, Ru and Os were tested too, unless a doubt says otherwise, but are taken as open shells only where all four functionals prefer that by 8 kJ/mol or more, since exact exchange favours it. Other singlet molecules are restricted and untested. r²SCAN has no exact exchange, and usually puts barriers too low. Spin–orbit coupling is left out, but for the levels of free O, OH and halogen atoms, which are from separate first-order PBE0 runs in our DFT code.", "CCSD(T)": "On restricted Hartree–Fock orbitals with a frozen core, in def2-TZVPP, plus MP2's change on going to def2-QZVPP. It isn't extrapolated to a complete basis. Transition metals' outer s and p shells, and the d shells of Ga to Br and In to I, are correlated in these valence bases with no counterpoise correction, which overbinds their saddles and complexes (by up to 26 kJ/mol, or 39%, in a few tests in MP2).", "thermal_terms": "Ideal gases at 1 bar, of rigid rotors with unscaled harmonic vibrations, each in one conformer. The entropy of modes under about 100 cm⁻¹ is damped by Grimme's formula. All the methods share these terms.", "rates": "Transition-state theory from the free reactants over each saddle, with Eckart's tunnelling. That is in series with their meeting, as hard spheres 5 Å across, and with the products' parting, by detailed balance with such a meeting (or for a single product, with its falling apart at kT/h). They're forward rates, in the limit of high pressure, with any complex in a steady state. An error of 10 kJ/mol changes one eightfold at 300 °C. The shared entropies' error can be tenfold too, and isn't in the spread."}, "known_errors": ["Against measurements on small molecules, ωB97M-V missed three of our five marks. Its reaction enthalpies are off by 7 kJ/mol on average (8%) in 27 cases with no transition metal, which passed, and by 20 (24%) in 14 with one, which missed. Its 16 rates of abstraction are off threefold on average, which passed. Its 12 other rates are off twentyfold, and their changes between like cases by 106%, which missed. The worst are its only two of transition metals: Ti(NMe2)4 with NH3 is ten million times too slow, for no known reason, and Fe(CO)4 with H2, which changes spin, 20,000 times too fast. Its 20 activation energies are off by 7 kJ/mol (42%), which missed. In that order CCSD(T), which lacks that Ti case, is off by 6%, 16%, elevenfold, eightfold and 21%. Four more cases have no calculated rate. Nearly all the rates are of silanes and germanes, and none is of Mo, W, Ru, Rh or Ir, nor of an exchange between centres, a silylation, an addition to an oxo or a transfer of O.", "In 47 random cases with a rate, most of them small, a separate search from other random starts gave one over ten times higher in 1 (2%), by 300,000 times, and over ten times lower in 2.", "DFT refines only the potential's lowest saddle for a stage, unless that fails. "], "molecules": {"TaCl5": {"spin": "singlet", "reacting_bonds": ["Ta–Cl 2.27 Å, order 1.22"], "charges_e": ["Ta +0.61"], "dipole_D": 0.0, "symmetry_number": 6}, "H": {"spin": "doublet", "dipole_D": 0.0, "symmetry_number": 1}, "TaCl4": {"spin": "doublet", "charges_e": ["Ta +0.54"], "dipole_D": 0.01, "symmetry_number": 4}, "HCl": {"spin": "singlet", "reacting_bonds": ["H–Cl 1.28 Å, order 0.99"], "dipole_D": 1.26, "symmetry_number": 1}}, "reaction_enthalpy_at_298_K_kJ_mol": {"ωB97M-V": -89.8, "PW6B95-D3(BJ)": -74.6, "PBE0-D3(BJ)": -72.3, "r²SCAN-D4": -61.9, "CCSD(T)": -78.6, "range": "27.9 kJ/mol, 37% of their mean size", "signs": "agree"}, "of_which_zero_point_kJ_mol": 13.1, "reaction_entropy_at_298_K_J_mol_K": 56.9, "ωB97M-V_reaction_free_energy_at_1_bar_kJ_mol": {"100 °C": -110.8, "200 °C": -115.9, "300 °C": -120.7, "400 °C": -125.2}, "paths": [{"whole_spin": "doublet", "tries": 80, "path": "The lowest found. A lower one may exist.", "stages": [{"no_barrier": "On the potential the free reactants can fall together into the products' complex with no barrier. ωB97X-D3(BJ) single points at 18 places on that approach, from +1 to -99 kJ/mol over those molecules in their lowest spins, show none over 4 kJ/mol, though one between two of them wouldn't show, and that functional and basis tend to bind more than ωB97M-V does."}]}], "rates": {"no_saddle": "The methods enter only by the reaction's free energy, so their agreement says nothing of the rate's error.", "°C": [100, 200, 300, 400], "log10_rate_constant_cm3_per_molecule_and_s": {"hard spheres": [-8.7, -8.6, -8.6, -8.5]}, "ωB97M-V_log10_chance_per_collision": [0.0, 0.0, 0.0, 0.0], "ωB97M-V_limited_at_300_°C_by": "the reactants' meeting, so this is only a ceiling, and the need to line up can make the real rate far lower"}, "doubts": ["An open 5d shell has strong spin–orbit coupling, which is left out, and can move these energies by tens of kJ/mol."], "run_times": ["search over shapes, conformers and spins, with the learned potential OrbMol-v2, 3 runs (2 to 6 atoms): 10 to 21 s each on 4 vCPUs (AMD EPYC).", "ωB97X-D3(BJ) relaxations and vibrations, and single points in four functionals, in PySCF (6 atoms): 623 s on 8 vCPUs (AMD EPYC).", "ωB97X-D3(BJ) relaxations and vibrations, and single points in four functionals, in PySCF, 2 runs (1 to 2 atoms): 3 to 8 s each on 4 vCPUs (AMD EPYC).", "ωB97X-D3(BJ) relaxations and vibrations, and single points in four functionals, in PySCF (5 atoms): 549 s on 16 vCPUs (AMD EPYC).", "search for a reaction's path, with the learned potential OrbMol-v2 (7 atoms): 111 s on 16 vCPUs (Intel Xeon).", "ωB97X-D3(BJ) single points along a path, in PySCF (7 atoms): 1,514 s on 8 vCPUs (AMD EPYC).", "CCSD(T) in a triple-zeta basis, and MP2 in that and a quadruple-zeta one, in PySCF, 2 runs (5 to 6 atoms): 460 to 1,364 s each on 16 vCPUs (AMD EPYC).", "CCSD(T) in a triple-zeta basis, and MP2 in that and a quadruple-zeta one, in PySCF, 2 runs (1 to 2 atoms): 2 to 4 s each on 4 vCPUs (AMD EPYC)."]}